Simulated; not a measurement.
{"formula": "FrCmTe2", "space_group": "R-3m", "property": "magnetic ordering temperature, exchange couplings and magnons", "method": {"name": "r²SCAN+rVV10 fit to collinear orders' energies, with a classical Monte Carlo", "program": "The DFT code and UppASD 6.0.2", "known_error": "Our tests had too few crystals with such spins to give its error."}, "notes": ["These values belong to the calculated collinear order, which may well not be the real one, and another order would have others.", "The couplings are from the energies of collinear orders, with the relaxed crystal held. 14 runs were made, in cells of up to 16 atoms. The k-meshes have 15 to 32 points.", "The Curie–Weiss temperature is much rougher than an ordering temperature, and can have the wrong sign where couplings compete.", "With the same couplings, quantum spins S would have mean-field and Curie–Weiss temperatures (S + 1)/S times as large as these classical ones.", "The remaining notes are on the crystal's structure and ground state.", "Nearly all the compounds of Cm and Fr from which the hull is built are copies of like elements' compounds, so a missing competing phase is likelier than usual.", "The gap in r²SCAN+rVV10 is typically 20 to 30% too narrow, by our tests.", "With spin–orbit coupling a gap in r²SCAN+rVV10 is usually too narrow, so it needn't be nearer the real one than the gap without.", "r²SCAN+rVV10 can choose the wrong magnetic order, or give one to a crystal that really has none."], "caution": "Some of these results are doubtful; see the notes after them.", "structure": {"cell": {"a": 4.585, "c": 27.121}, "sites": [["Fr", "3a", 0, 0, 0], ["Cm", "3b", 0, 0, 0.5], ["Te", "6c", 0, 0, 0.23]], "relaxed_in": "r²SCAN+rVV10", "starting_structure": "a guess, made by putting other elements into another crystal's structure, with its cell estimated from like compounds, by learned potentials and a fit to DFT's volumes"}, "values": {"neel_temperature_K": null}, "ground_state": {"method": "r²SCAN+rVV10", "program": "dft", "energy_above_hull_meV_per_atom": 0, "magnetic_order": "antiferromagnetic"}, "notes_on_the_results": {"notes": ["Because of the f moments of Cm, none of the figures below is given as a value.", "They are fitted to E = −Σ J e·e over pairs of unit vectors, so a positive J favours parallel spins. There are 4 couplings, out to 9.4 Å, which take in those of longer bonds. Of the couplings, 1 is too small to tell from none, and taken as none. The fit misses the energies by 0.05 meV per spin, where those energies span 4.2 meV per spin. So large a misfit could hide weak couplings that matter, so the results are rough. The spins are Cm 7.0 μB, by the orders' net moments. Spin–orbit coupling is left out, and the functional describes the f moments of Cm badly, so what follows may be far from the truth. One of the orders lies 0.40 meV per spin below the calculated order.", "The chief couplings in meV, each with the first atom's number of such neighbours and how their spins lie: Cm–Cm −0.93 (6 at 4.58 Å, 67% opposed), −0.06 (6 at 9.17 Å, parallel), −0.05 (6 at 9.42 Å, 33% opposed).", "All of one atom's couplings add up to: Cm +1.39 meV. In such a sum each counts as positive where it favours this order. In the model, parallel spins lie 3.8 meV per spin above this order, with the structure held.", "Cooled in UppASD, the model ends in a spiral or canted state, 0.79 meV per spin below this order. That gain is 53.1% of the cooled state's energy. In that state the Cm–Cm pairs at 4.58 Å that are parallel in this order have a mean cosine of −0.50, and the Cm–Cm pairs at 4.58 Å that are opposed in this order have a mean cosine of −0.50.", "In a classical Monte Carlo (UppASD) the cooled state orders at 4.0 K, against 11 K in mean field. That state isn't the collinear order that was calculated. In one direction its order has next to no stiffness, since its layers or chains are hardly coupled or since couplings cancel, and a lone layer or chain of such spins never quite orders. So the Monte Carlo's figure is only an estimate: the temperature at which the order spreads across the finite sample that was simulated, or across one of its layers. Whether and where the real crystal orders would depend on its anisotropy and on quantum fluctuations, which are left out. The Curie–Weiss temperature is −24 K for these classical spins."]}, "run_times": {"this_property": ["r²SCAN+rVV10 single point, 8 runs (spin-polarised): from 96 s (8 atoms, 25 k-points) to 3.9 min (16 atoms, 15 k-points) on 4 vCPUs (Intel Xeon), summing to 22 min.", "r²SCAN+rVV10 single point, 6 runs (16 atoms, spin-polarised): from 46 s (16 k-points) to 85 s (24 k-points) on 16 vCPUs (Intel Xeon), summing to 5.9 min.", "UppASD, classical Heisenberg Monte Carlo temperature scan with the model's ground state (2 spins and 18 couplings per cell, supercells of some thousands of spins): 69 s on 16 vCPUs (AMD EPYC).", "Together these used 3.3 vCPU-hours."]}}